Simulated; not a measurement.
{"formula": "Cm2SiAt2", "space_group": "P-3m1", "property": "band gap", "method": {"name": "HSE06, without phonons or spin–orbit coupling", "program": "dft"}, "notes": ["HSE06 exaggerates a metal's splitting of the spins, and can make a half-metal of one that really has no such gap, or no moments.", "The calculation keeps the crystal's symmetry, so it could miss a gap that needs orbitals or charges to order, or atoms to pair.", "The remaining notes are on the crystal's structure and ground state.", "Nearly all the compounds of At and Cm from which the hull is built are copies of like elements' compounds, so a missing competing phase is likelier than usual.", "Spin–orbit coupling, left out unless a result names it, is strong in At. In our r²SCAN tests it raised four astatides' formation energies by 0.2 eV per At atom, lowered KAtF₄'s by as much, and narrowed the astatides' gaps by up to 0.9 eV."], "caution": "Some of these results are doubtful; see the notes after them.", "values": {"band_gap_eV": 0.0, "gap_of_one_spin_eV": 1.1}, "structure": {"cell": {"a": 4.295, "c": 10.973}, "sites": [["Cm", "2d", "1/3", "2/3", 0.1438], ["Si", "1a", 0, 0, 0], ["At", "2d", "1/3", "2/3", 0.6598]], "relaxed_in": "r²SCAN+rVV10", "starting_structure": "a guess, made by putting other elements into another crystal's structure, with its cell estimated from like compounds, by learned potentials and a fit to DFT's volumes"}, "ground_state": {"method": "r²SCAN+rVV10", "program": "dft", "energy_above_hull_meV_per_atom": 0, "band_gap_eV": 0.0, "band_gap_with_spin_orbit_eV": 0.0, "magnetic_order": "ferromagnetic", "kind_of_order_is_decided_in_this_method": false}, "notes_on_the_results": {"notes": ["The valence and conduction bands overlap, by at least 0.29 eV.", "It is a half-metal in HSE06: the minority spin has a gap of 1.10 eV, with the Fermi level about 0.4 eV above the gap's lower edge.", "In r²SCAN+rVV10 it is a half-metal too.", "The remaining notes are on the crystal's structure and ground state.", "The magnetic order is undecided, since the lowest states are too close to rank with confidence.", "r²SCAN+rVV10 can choose the wrong magnetic order in a metal."], "on_the_method": {"known_error": "In our tests HSE06 and r²SCAN disagreed on which magnets are half-metals, as on Co₂MnSi and Co₂FeSi, and we have no test of one spin's gap against measurement."}}, "run_times": {"this_property": ["HSE06 single point with band energies, 2 runs (5 atoms, 144 k-points, bands at 2 k-points, spin-polarised): 3.2 to 4.3 min each on 16 vCPUs (Intel Xeon).", "PBEsol+U single point, 3 runs (5 atoms, 36 k-points, spin-polarised): 12 to 14 s each on 4 vCPUs (Intel Xeon), summing to 38 s.", "PBEsol+U search for the lowest filling of the orbitals (5 atoms, 36 k-points, spin-polarised, light settings): 10 s on 4 vCPUs (Intel Xeon).", "Together these used 2.1 vCPU-hours."]}}